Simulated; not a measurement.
{"formula": "SrY2Ga2", "space_group": "P4/mbm", "property": "plasma frequency and Fermi velocity", "method": {"name": "r²SCAN", "program": "The DFT code and BoltzTraP2 26.3.1", "known_error": "In our tests on 28 metals, its plasma frequencies missed the measured ones by 13% in the median and were mostly too high, most of all in the magnets Fe and FeSn, at 1.7 and 2.6 times the measured."}, "notes": ["BoltzTraP2 interpolated the bands from 270 irreducible k-points. The sums over the Fermi surface are at 300 K, without spin–orbit coupling. The plasma frequency is Drude's, unscreened. All electrons are taken to have one mean free path λ, which isn't calculated. Correlations that make electrons heavier are left out.", "These are the figures of the magnetic order that is given, and can change much with that order.", "The remaining notes are on the crystal's structure and ground state.", "r²SCAN can give a metal moments that are too large, or that the real one lacks, and can choose the wrong order."], "values": {"plasma_frequency_eV": 2.22, "rms_fermi_velocity_1e5_m_per_s": 3.18, "resistivity_times_mean_free_path_1e-16_ohm_m2": 34.6, "lowest_plasma_frequency_eV": 1.27, "highest_plasma_frequency_eV": 3.4, "resistivity_times_mean_free_path_along_best_axis_1e-16_ohm_m2": 16.3, "resistivity_times_mean_free_path_along_worst_axis_1e-16_ohm_m2": 78.8}, "structure": {"cell": {"a": 8.184, "c": 4.059}, "sites": [["Y", "4g", 0.1728, 0.6728, 0], ["Sr", "2b", 0, 0, 0.5], ["Ga", "4h", 0.3837, 0.8837, 0.5]], "relaxed_in": "r²SCAN", "starting_structure": "a guess, made by putting other elements into a known structure and scaling its cell"}, "ground_state": {"method": "r²SCAN", "program": "dft", "energy_above_hull_meV_per_atom": 172, "magnetic_order": "antiferromagnetic"}, "notes_on_the_results": {"notes": ["The plasma frequency is 1.27 eV in the ab plane and 3.40 along c, with a root mean square of 2.22. On their own k-mesh, these sums have 0.51 states per eV and atom at the Fermi level.", "The resistivity times λ is 78.8 × 10⁻¹⁶ Ω m² in the ab plane and 16.3 along c, with a harmonic mean of 34.6."]}, "run_times": {"this_property": ["r²SCAN single point with band energies, 7 runs (20 atoms, 192 k-points, spin-polarised): from 46 s (bands at 24 k-points) to 3.5 min (bands at 320 k-points) on 16 vCPUs (Intel Xeon), summing to 14 min.", "BoltzTraP2, band interpolation and Boltzmann transport, 4 runs (20 atoms): from 4 s (20 bands, 24 irreducible k-points) to 5 s (20 bands, 270 irreducible k-points) on 4 vCPUs (AMD EPYC), summing to 18 s.", "Together these used 3.7 vCPU-hours."]}}